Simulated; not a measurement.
{"formula": "La5CoSn2", "space_group": "Pbam", "property": "orbital make-up of the electronic states", "method": {"name": "r²SCAN, with Löwdin's projections of the states", "program": "our DFT code", "known_error": "In our tests on 61 crystals, our DFT code and VASP agreed within 0.05 eV on a centre and 1 point on a share nine times in ten, but another choice of orbitals often changes a share by 10 to 60% of itself, and typically moves a centre by 0.1 eV, or by 0.3 for an early metal's d and 0.7 for a metal's p."}, "notes": ["Our DFT code projects the states on free atoms' orbitals, made orthogonal by Löwdin's method, and our own script averages over energy, so counts and shares are approximate.", "A shell's centre is the mean energy of the middle 80% of its filled states, over all its element's atoms, and its marks are the means around their 10% and 90% points. Its count includes its share of the bonds, so a formally empty shell has one too.", "Energies are from the Fermi level, and states are counted down to −12 eV, or −17 for La 5d, Sn 5s and Sn 5p. A shell may have gaps between its marks, so its centre is a mean and needn't be a level. Weight in a distant band can pull a mark far out, and the centre too.", "Densities of states are of both spins, and are converged to about 5%, except beside narrow peaks and in dips. Those at the Fermi level are averaged over about 0.1 eV, so beside a steep edge they take in its tail.", "The rest of the states lies in shells that aren't named, such as most elements' outer s, or in no orbital, as between the atoms. Most metals' empty p shells aren't projected on, so their neighbours' counts and shares take in part of that weight.", "The d shell of La is wide enough to take in part of the neighbours' states, so its weight in the filled states and at the Fermi level can be too high.", "The f shell of La is empty in the free atom, so its count is mixed in from other states, and its weight in the filled states and at the Fermi level depends much on the projection.", "These states are calculated without spin–orbit coupling, which would split Sn 5p.", "The remaining notes are on the crystal's structure and ground state.", "r²SCAN can give a metal moments that are too large, or that the real one lacks, and can choose the wrong order."], "values": {"filled_shells": {"La 5d": {"electrons_per_atom": 2.1, "centre_eV": -1.49, "lower_mark_eV": -3.9, "upper_mark_eV": -0.3}, "La 4f": {"electrons_per_atom": 0.2, "centre_eV": -1.2, "lower_mark_eV": -2.5, "upper_mark_eV": -0.3}, "Co 3d": {"electrons_per_atom": 7.9, "centre_eV": -1.78, "lower_mark_eV": -2.3, "upper_mark_eV": -1.1}, "Sn 5s": {"electrons_per_atom": 1.4, "centre_eV": -6.88, "lower_mark_eV": -7.2, "upper_mark_eV": -6.2}, "Sn 5p": {"electrons_per_atom": 3.0, "centre_eV": -1.5, "lower_mark_eV": -2.5, "upper_mark_eV": -0.6}}, "states_at_the_fermi_level_per_eV_per_atom": 0.45, "mean_states_per_eV_per_atom_in_ranges_from_the_fermi_level": {"−1.5 to 0 eV": 1.0, "−0.3 to 0 eV": 0.65, "0 to 0.3 eV": 0.79, "0 to 1.5 eV": 1.07}, "shares_at_the_fermi_level_percent": {"La 5d": 71, "Sn 5p": 6, "La 4f": 6, "Co 3d": 5, "the rest": 11}, "states_at_the_fermi_level_per_eV_per_atom_of_its_element": {"La 5d": 0.51, "La 4f": 0.044, "Co 3d": 0.18, "Sn 5s": 0.004, "Sn 5p": 0.11}}, "structure": {"cell": {"a": 8.409, "b": 12.485, "c": 4.838}, "sites": [["La", "2a", 0, 0, 0], ["La", "4g", 0.1163, 0.3116, 0], ["La", "4h", 0.194, 0.5661, 0.5], ["Co", "2c", 0, 0.5, 0], ["Sn", "4h", 0.089, 0.8287, 0.5]], "relaxed_in": "r²SCAN", "starting_structure": "a guess, made by putting other elements into another crystal's structure, and relaxing or resizing it with learned potentials"}, "ground_state": {"method": "r²SCAN", "program": "our DFT code", "energy_above_hull_meV_per_atom": 0, "magnetic_order": "antiferromagnetic"}, "notes_on_the_results": {"notes": ["Within 1.5 eV of the Fermi level the density of states, per eV and atom and averaged over about 0.1 eV, is highest (1.57) at the lower end of that range. Within 1.5 eV of the Fermi level it is lowest (0.42) at −0.05 eV."]}, "run_times": {"this_property": ["Our DFT code, r²SCAN single point with density of states (32 atoms, 72 k-points, 336-point k-mesh for the density of states, spin-polarised): 50 min on 32 vCPUs (Intel Xeon)."]}}